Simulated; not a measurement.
{"formula": "Sr2CuReN4", "space_group": "P2_1/m", "property": "orbital make-up of the electronic states", "method": {"name": "r²SCAN, with Löwdin's projections of the states", "program": "our DFT code", "known_error": "In our tests on 61 crystals, our DFT code and VASP agreed within 0.05 eV on a centre and 1 point on a share nine times in ten, but another choice of orbitals often changes a share by 10 to 60% of itself, and typically moves a centre by 0.1 eV, or by 0.3 for an early metal's d and 0.7 for a metal's p."}, "notes": ["Our DFT code projects the states on free atoms' orbitals, made orthogonal by Löwdin's method, and our own script averages over energy, so counts and shares are approximate.", "A shell's centre is the mean energy of the middle 80% of its filled states, over all its element's atoms, and its marks are the means around their 10% and 90% points. Its count includes its share of the bonds, so a formally empty shell has one too.", "What a shell has below the lowest energy that is counted, as in the 2s bands of N, O and F, is left out, so its count can be short.", "Energies are from the valence-band top, and states are counted down to −12 eV. A shell may have gaps between its marks, so its centre is a mean and needn't be a level. Weight in a distant band can pull a mark far out, and the centre too.", "The shares of the highest filled and the lowest empty state are means over any states that are degenerate with them. Those within 0.3 eV can differ, since a flatter band nearby can outweigh that state.", "The rest of the states lies in shells that aren't named, such as most elements' outer s, or in no orbital, as between the atoms. Most metals' empty p shells aren't projected on, so their neighbours' counts and shares take in part of that weight.", "The empty d shell of Sr is projected on for the shares, and not for the counts.", "The d shell of Sr is wide enough to take in part of the neighbours' states, so its weight in the filled states can be too high.", "These states are calculated without spin–orbit coupling, which would split Re 5d."], "values": {"filled_shells": {"Cu 3d": {"electrons_per_atom": 9.6, "centre_eV": -2.08, "lower_mark_eV": -4.2, "upper_mark_eV": -0.6}, "Re 5d": {"electrons_per_atom": 4.4, "centre_eV": -5.19, "lower_mark_eV": -6.0, "upper_mark_eV": -2.9}, "N 2p": {"electrons_per_atom": 4.3, "centre_eV": -3.43, "lower_mark_eV": -5.7, "upper_mark_eV": -0.9}}, "shares_within_0.3_eV_of_the_valence_band_top_percent": {"Cu 3d": 47, "N 2p": 43, "Sr 4d": 4, "Re 5d": 1, "the rest": 5}, "shares_within_0.3_eV_of_the_conduction_band_bottom_percent": {"Re 5d": 36, "Sr 4d": 30, "N 2p": 19, "Cu 3d": 2, "the rest": 13}, "shares_of_the_highest_filled_state_percent": {"N 2p": 55, "Cu 3d": 38, "Sr 4d": 2, "Re 5d": 1, "the rest": 4}, "shares_of_the_lowest_empty_state_percent": {"Re 5d": 39, "Sr 4d": 30, "N 2p": 16, "Cu 3d": 1, "the rest": 13}}, "structure": {"cell": {"a": 6.254, "b": 5.833, "c": 7.124, "beta": 109.11}, "sites": [["Sr", "2e", 0.1844, 0.25, 0.4177], ["Sr", "2e", 0.2683, 0.25, 0.9412], ["Cu", "2e", 0.6625, 0.25, 0.3762], ["Re", "2e", 0.7179, 0.25, 0.7964], ["N", "2e", 0.8964, 0.25, 0.0513], ["N", "2e", 0.9001, 0.25, 0.6319], ["N", "4f", 0.4674, 0.5031, 0.2497]], "relaxed_in": "r²SCAN", "starting_structure": "a guess, made by putting other elements into another crystal's structure, and relaxing or resizing it with learned potentials"}, "ground_state": {"method": "r²SCAN", "program": "our DFT code", "energy_above_hull_meV_per_atom": 0, "magnetic_order": "none"}, "notes_on_the_results": {"notes": ["The remaining notes are on the crystal's structure and ground state.", "At its size, the gap in r²SCAN is typically 20 to 40% too narrow, by our tests, and can be under half the real one."]}, "run_times": {"this_property": ["Our DFT code, r²SCAN single point with density of states, 2 runs (16 atoms, 5×5×5 k-mesh, 900-point k-mesh for the density of states): 37 to 43 s each on 16 vCPUs (AMD EPYC).", "Of these, the runs added for the analysis of the shells (methods run: r²SCAN) used 9.9 vCPU-minutes.", "Of these, the runs added for the analysis of the band edges (methods run: r²SCAN) used 11 vCPU-minutes.", "A calculation may also rest on runs that weren't added for it."]}}